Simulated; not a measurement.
{"material": "Fm-3m CaF₂(110) on Fd-3m La₂Hf₂O₇(110)", "family": "junctions of semiconductors and insulators", "design": {"substrate": "La2Hf2O7", "film": "CaF2", "fit": 1}, "method": "One abrupt interface between two stoichiometric slabs in vacuum, at 0 K, with the film strained to the substrate. Indices are on the axes of each space group's standard setting. Each crystal was relaxed beforehand in r²SCAN+rVV10 in VASP. The learned potential PET-MAD ranked its faces and endings, and with D3 chose the arrangement, and but for magnetic metals and some other magnets set the film's thinning and inner displacements and each slab's far face, which DFT holds as they are. r²SCAN+rVV10 in our DFT code (PAW, 480 eV, dipole correction) relaxed up to 6 Å on each side of the interface, and the same atoms of each slab alone, for up to three pairs of endings. The values are those of the pair with the highest work of separation less the cost of its two cuts, which is the potential's less what the bare slabs gain in DFT. Band edges are those of the unstrained bulk crystals in HSE06, plus any spin–orbit shift from r²SCAN in VASP, lined up by the atoms' potentials in each slab's middle, and followed to the interface along any field there.", "check_against_measurements": {"summary": "The valence offsets were compared with published measurements on 103 pairs, whatever face was measured, and the conduction offsets on 40, many of them derived from measured gaps. They were 0.91 and 0.93 eV off (root mean square). Half of the valence offsets were within 0.38 eV, but 19 missed by over 1 eV, and the worst by 3.9 eV. Sorted afterwards, those with a face that is said to be made neutral by a partly filled plane, or with a warning of a field, did no better than predicting no change, and those with a gap of over 6 eV were about 1.2 eV off. The work and the dipole are unchecked. About a fifth of the library was added after this comparison: most of its magnets, ordered alloys and semimetals, every crystal of over 24 atoms, and those with Pr, Nd or a noble gas.", "properties": {"valence offset": {"bar": "missed, with a mean error in a change of 0.92 eV, against a bar of 0.35 and 1.76 for predicting no change", "least_change_taken_as_resolved": "0.95 eV"}, "conduction offset": {"bar": "missed, with a mean error in a change of 0.70 eV, against a bar of 0.35 and 1.42 for predicting no change", "least_change_taken_as_resolved": "0.95 eV"}}}, "known_limit": "Our DFT code often warns that a k-mesh, which is shifted off Γ, lacks the crystal's symmetry. For 107 bulk crystals with that warning, the HSE06 gaps were within 0.1 eV of VASP's. Its effect on the slabs is untested.", "warnings": ["Nothing tests how far the two crystals would react in time, or whether this interface could be grown. Other faces, endings or oxygen contents can give very different values."], "caution": "Some of these results are doubtful; see the notes after them.", "substrate": {"formula": "La2Hf2O7", "space_group": "Fd-3m", "lattice_lengths_A": [10.736, 10.736, 10.736], "face": "(110)", "cells_in_the_ending": 1, "outer_planes_before_relaxing": "O₂, LaHf at 0.3 Å, O₂ at 0.7 Å, La₂Hf₂O₆ at 2.2 Å (the cut goes through a plane of O₄, and leaves it partly filled, with O₂)", "on_the_relaxed_bare_face": "each element's outermost atom lies at a depth of 0.0 Å for O, 0.2 Å for La and 0.3 Å for Hf", "hse06_gap_eV": 5.9, "r2scan_rvv10_gap_without_spin_orbit_coupling_eV": 4.76, "spin_orbit_coupling_included": true, "bare_ionisation_energy_eV": 6.66, "bare_electron_affinity_eV": 0.76}, "film": {"formula": "CaF2", "space_group": "Fm-3m", "lattice_lengths_A": [5.427, 5.427, 5.427], "face": "(110)", "cells_in_the_ending": 1, "outer_planes_before_relaxing": "CaF₂, CaF₂ at 1.9 Å", "on_the_relaxed_bare_face": "each element's outermost atom lies at a depth of 0.0 Å for F and 0.2 Å for Ca", "note": "The lattice lengths are the unstrained crystal's, and the bare levels the strained film's.", "hse06_gap_eV": 9.49, "r2scan_rvv10_gap_without_spin_orbit_coupling_eV": 7.94, "spin_orbit_coupling_included": false, "bare_ionisation_energy_eV": 8.77, "bare_electron_affinity_eV": -0.72}, "fit": "4 cells of CaF₂(110) on 1 of La₂Hf₂O₇(110), with [1-10] along [1-10], in 81.5 Å² and 230 atoms; the film is strained by −1.1% and −1.1% in the plane and +1.0% along its normal", "values": {"valence_offset_eV": -2.38, "conduction_offset_eV": 1.21, "work_of_separation_J_per_m2": 1.1, "shortest_distance_across_A": 2.25, "interface_dipole_eV": -0.26, "alignment": "straddling (type I), with the lower conduction edge in La₂Hf₂O₇ and the higher valence edge in La₂Hf₂O₇"}, "standard_errors": {}, "definitions": {"valence_offset_eV": "The film's valence edge less the substrate's.", "conduction_offset_eV": "The film's conduction edge less the substrate's.", "work_of_separation_J_per_m2": "The energy to part the interface into two relaxed slabs, with the film still strained.", "shortest_distance_across_A": "The shortest distance between an atom of the substrate and one of the film.", "interface_dipole_eV": "How far joining raises the film's levels against the substrate's, from where a common vacuum level puts them."}, "search": ["the learned potential PET-MAD, with D3's dispersion, relaxed 32 placings, and has a work of separation of 1.18 J/m² for this one", "La₂Hf₂O₇ ends, before relaxing and in one cell of its face, in O₂, LaHf at 0.3 Å, O₂ at 0.7 Å, La₂Hf₂O₆ at 2.2 Å (the cut goes through a plane of O₄, and leaves it partly filled, with O₂)", "CaF₂ ends, before relaxing and in one cell of its face, in CaF₂, CaF₂ at 1.9 Å"], "other_endings": [], "bonding": "shortest distance across 2.25 Å (F–Hf, the film's atom first); contacts within 1.17 times their covalent radii and 0.7 Å of both atoms' shortest: F–Hf 2.5 per nm² at 2.25–2.28 Å, Ca–O 4.9 per nm² at 2.32–2.51 Å, F–La 2.5 per nm² at 2.42–2.47 Å", "structure": {"cell_A": [[7.592, 0.0, 0.0], [0.0, 10.736, 0.0], [0.0, 0.0, 51.84]], "symbols": "O O La Hf O O La La Hf Hf O O O O O O O O O O La La Hf Hf O O O O La La Hf Hf O O O O O O O O O O La La Hf Hf O O O O La La Hf Hf O O O O O O O O O O La La Hf Hf O O O O La La Hf Hf O O O O O O O O O O La La Hf Hf O O O O La La Hf Hf O O O O O O O O La Hf O O Ca F F Ca F F Ca F F Ca F F Ca F F Ca F F Ca F F Ca F F Ca F F Ca F F Ca F F Ca F F Ca F F Ca F F Ca F F Ca F F Ca F F Ca F F Ca F F Ca F F Ca F F Ca F F Ca F F Ca F F Ca F F Ca F F Ca F F Ca F F Ca F F Ca F F Ca F F Ca F F Ca F F Ca F F Ca F F Ca F F Ca F F Ca F F Ca F F Ca F F", "substrate_atoms": 110, "positions_from_the_learned_potential_A": [[5.9, 8.11, 6.64], [1.69, 8.11, 6.63], [3.79, 9.57, 6.84], [7.59, 9.23, 6.97], [1.48, 0.01, 7.19], [6.12, 0.01, 7.19], [1.92, 6.7, 8.6], [5.67, 6.7, 8.6], [1.8, 1.2, 8.79], [5.79, 1.2, 8.79], [3.79, 8.3, 8.66], [0.0, 5.51, 8.74], [0.0, 2.12, 8.72], [3.8, 0.72, 8.47], [0.0, 8.55, 8.79], [3.8, 5.18, 8.71], [1.58, 10.7, 10.29], [2.26, 2.7, 10.16], [5.34, 2.7, 10.15], [6.01, 10.7, 10.3], [7.59, 4.04, 10.46], [3.8, 9.26, 10.7], [7.59, 9.32, 10.68], [3.79, 4.1, 10.48], [6.01, 8.07, 10.97], [5.35, 5.36, 10.98], [2.24, 5.36, 10.98], [1.58, 8.07, 10.97], [5.69, 1.34, 12.5], [1.9, 1.34, 12.5], [5.69, 6.71, 12.5], [1.9, 6.71, 12.5], [7.59, 2.68, 12.5], [3.8, 10.74, 12.5], [3.8, 7.57, 12.5], [0.0, 5.85, 12.5], [3.8, 3.16, 12.5], [0.0, 10.26, 12.5], [5.35, 5.37, 14.06], [6.03, 8.05, 14.06], [1.56, 8.05, 14.06], [2.24, 5.37, 14.06], [3.8, 9.39, 14.4], [0.0, 4.03, 14.4], [3.8, 4.03, 14.4], [0.0, 9.39, 14.4], [2.24, 2.68, 14.74], [1.56, 10.74, 14.74], [6.03, 10.74, 14.74], [5.35, 2.68, 14.74], [1.9, 6.71, 16.3], [5.69, 6.71, 16.3], [1.9, 1.34, 16.3], [5.69, 1.34, 16.3], [3.8, 8.05, 16.3], [0.0, 5.37, 16.3], [0.0, 2.2, 16.3], [3.8, 0.48, 16.3], [0.0, 8.53, 16.3], [3.8, 4.89, 16.3], [1.56, 0.0, 17.86], [2.24, 2.68, 17.86], [5.35, 2.68, 17.86], [6.03, 0.0, 17.86], [0.0, 4.03, 18.2], [3.8, 9.39, 18.2], [0.0, 9.39, 18.2], [3.8, 4.03, 18.2], [6.03, 8.05, 18.54], [5.35, 5.37, 18.54], [2.24, 5.37, 18.54], [1.56, 8.05, 18.54], [5.66, 1.43, 20.08], [1.91, 1.41, 20.07], [5.71, 6.66, 20.09], [1.89, 6.66, 20.09], [7.59, 2.72, 20.13], [3.79, 0.04, 20.04], [3.8, 7.58, 20.08], [0.0, 5.89, 20.01], [3.8, 3.16, 20.12], [0.01, 10.28, 20.08], [5.38, 5.31, 21.59], [6.05, 8.02, 21.65], [1.54, 8.02, 21.65], [2.22, 5.32, 21.6], [3.79, 9.32, 21.89], [0.0, 3.97, 22.23], [3.8, 4.1, 22.16], [7.59, 9.33, 21.94], [2.27, 2.71, 22.51], [1.61, 10.7, 22.22], [5.97, 10.7, 22.21], [5.32, 2.7, 22.5], [1.92, 6.74, 23.88], [5.68, 6.75, 23.89], [1.83, 1.14, 23.77], [5.77, 1.14, 23.76], [3.8, 8.2, 23.81], [0.01, 5.51, 23.83], [7.59, 2.03, 23.83], [3.8, 0.55, 23.91], [7.59, 8.87, 23.89], [3.8, 5.21, 23.85], [1.57, 0.14, 25.53], [6.01, 0.14, 25.53], [3.8, 9.52, 25.76], [0.0, 9.32, 25.89], [5.9, 8.09, 25.87], [1.69, 8.09, 25.86], [0.0, 4.15, 45.02], [5.7, 2.87, 45.21], [5.7, 5.44, 45.2], [5.69, 6.84, 43.32], [0.0, 5.5, 43.22], [0.0, 2.82, 43.22], [7.59, 4.16, 41.29], [5.69, 2.8, 41.32], [5.69, 5.51, 41.32], [5.69, 6.84, 39.37], [7.59, 5.49, 39.37], [7.59, 2.82, 39.37], [7.59, 4.16, 37.43], [5.69, 2.81, 37.43], [5.69, 5.51, 37.43], [5.69, 6.84, 35.49], [7.59, 5.49, 35.49], [7.59, 2.82, 35.49], [7.59, 4.16, 33.55], [5.69, 2.81, 33.55], [5.69, 5.51, 33.55], [5.69, 6.8, 31.65], [7.59, 5.47, 31.57], [7.59, 2.84, 31.56], [7.59, 4.15, 29.55], [5.69, 2.79, 29.6], [5.68, 5.47, 29.67], [5.7, 6.85, 27.86], [0.0, 5.59, 27.68], [0.0, 2.7, 27.64], [0.0, 9.52, 45.02], [5.7, 8.23, 45.21], [5.7, 0.07, 45.2], [5.69, 1.47, 43.32], [0.0, 0.13, 43.22], [0.0, 8.18, 43.22], [7.59, 9.52, 41.29], [5.69, 8.17, 41.32], [5.69, 0.14, 41.32], [5.69, 1.47, 39.37], [7.59, 0.12, 39.37], [7.59, 8.19, 39.37], [7.59, 9.52, 37.43], [5.69, 8.17, 37.43], [5.69, 0.14, 37.43], [5.69, 1.47, 35.49], [7.59, 0.12, 35.49], [7.59, 8.19, 35.49], [7.59, 9.52, 33.55], [5.69, 8.17, 33.55], [5.69, 0.14, 33.55], [5.69, 1.51, 31.63], [7.59, 0.15, 31.62], [7.59, 8.18, 31.63], [7.59, 9.53, 29.78], [5.7, 8.18, 29.73], [5.71, 0.14, 29.65], [5.74, 1.45, 27.74], [0.0, 10.69, 27.67], [0.0, 8.27, 27.83], [3.8, 4.15, 45.02], [1.9, 2.87, 45.21], [1.9, 5.44, 45.2], [1.9, 6.84, 43.32], [3.8, 5.5, 43.22], [3.8, 2.82, 43.22], [3.8, 4.16, 41.29], [1.9, 2.8, 41.32], [1.9, 5.51, 41.32], [1.9, 6.84, 39.37], [3.79, 5.49, 39.37], [3.79, 2.82, 39.37], [3.79, 4.16, 37.43], [1.9, 2.81, 37.43], [1.9, 5.51, 37.43], [1.9, 6.84, 35.49], [3.79, 5.49, 35.49], [3.79, 2.82, 35.49], [3.79, 4.16, 33.55], [1.9, 2.81, 33.55], [1.9, 5.51, 33.55], [1.9, 6.8, 31.65], [3.79, 5.47, 31.58], [3.8, 2.84, 31.55], [3.8, 4.13, 29.51], [1.9, 2.79, 29.6], [1.91, 5.47, 29.66], [1.89, 6.85, 27.86], [3.8, 5.6, 27.61], [3.8, 2.68, 27.57], [3.8, 9.52, 45.02], [1.9, 8.23, 45.21], [1.9, 0.07, 45.2], [1.9, 1.47, 43.32], [3.8, 0.13, 43.22], [3.8, 8.18, 43.22], [3.8, 9.52, 41.29], [1.9, 8.17, 41.32], [1.9, 0.14, 41.32], [1.9, 1.47, 39.37], [3.79, 0.12, 39.37], [3.79, 8.19, 39.37], [3.79, 9.52, 37.43], [1.9, 8.17, 37.43], [1.9, 0.14, 37.43], [1.9, 1.47, 35.49], [3.79, 0.12, 35.49], [3.79, 8.19, 35.49], [3.79, 9.52, 33.55], [1.9, 8.17, 33.55], [1.9, 0.14, 33.55], [1.9, 1.51, 31.63], [3.8, 0.15, 31.61], [3.8, 8.18, 31.63], [3.8, 9.53, 29.77], [1.89, 8.18, 29.73], [1.88, 0.14, 29.65], [1.85, 1.45, 27.75], [3.8, 0.12, 27.74], [3.8, 8.24, 27.83]], "relaxed_positions_A": [[5.9, 8.11, 6.64], [1.69, 8.11, 6.63], [3.79, 9.57, 6.84], [7.59, 9.23, 6.97], [1.48, 0.01, 7.19], [6.12, 0.01, 7.19], [1.92, 6.7, 8.6], [5.67, 6.7, 8.6], [1.8, 1.2, 8.79], [5.79, 1.2, 8.79], [3.79, 8.3, 8.66], [0.0, 5.51, 8.74], [0.0, 2.12, 8.72], [3.8, 0.72, 8.47], [0.0, 8.55, 8.79], [3.8, 5.18, 8.71], [1.58, 10.7, 10.29], [2.26, 2.7, 10.16], [5.34, 2.7, 10.15], [6.01, 10.7, 10.3], [7.59, 4.04, 10.46], [3.8, 9.26, 10.7], [7.59, 9.32, 10.68], [3.79, 4.1, 10.48], [6.01, 8.07, 10.97], [5.35, 5.36, 10.98], [2.24, 5.36, 10.98], [1.58, 8.07, 10.97], [5.69, 1.34, 12.5], [1.9, 1.34, 12.5], [5.69, 6.71, 12.5], [1.9, 6.71, 12.5], [7.59, 2.68, 12.5], [3.8, 10.74, 12.5], [3.8, 7.57, 12.5], [0.0, 5.85, 12.5], [3.8, 3.16, 12.5], [0.0, 10.26, 12.5], [5.35, 5.37, 14.06], [6.03, 8.05, 14.06], [1.56, 8.05, 14.06], [2.24, 5.37, 14.06], [3.8, 9.39, 14.4], [0.0, 4.03, 14.4], [3.8, 4.03, 14.4], [0.0, 9.39, 14.4], [2.24, 2.68, 14.74], [1.56, 10.74, 14.74], [6.03, 10.74, 14.74], [5.35, 2.68, 14.74], [1.9, 6.71, 16.3], [5.69, 6.71, 16.3], [1.9, 1.34, 16.3], [5.69, 1.34, 16.3], [3.8, 8.05, 16.3], [0.0, 5.37, 16.3], [0.0, 2.2, 16.3], [3.8, 0.48, 16.3], [0.0, 8.53, 16.3], [3.8, 4.89, 16.3], [1.56, 0.0, 17.86], [2.24, 2.68, 17.86], [5.35, 2.68, 17.86], [6.03, 0.0, 17.86], [0.0, 4.03, 18.2], [3.8, 9.39, 18.2], [0.0, 9.39, 18.2], [3.8, 4.03, 18.2], [6.03, 8.05, 18.54], [5.35, 5.37, 18.54], [2.24, 5.37, 18.54], [1.56, 8.05, 18.54], [5.67, 1.42, 20.05], [1.91, 1.41, 20.05], [5.71, 6.66, 20.09], [1.89, 6.67, 20.09], [7.59, 2.73, 20.15], [3.79, 0.05, 20.05], [3.8, 7.58, 20.1], [0.0, 5.89, 20.03], [3.8, 3.18, 20.14], [0.0, 10.29, 20.08], [5.38, 5.32, 21.61], [6.06, 8.02, 21.66], [1.54, 8.02, 21.66], [2.21, 5.32, 21.61], [3.79, 9.32, 21.89], [0.0, 3.97, 22.24], [3.8, 4.12, 22.16], [7.59, 9.34, 21.93], [2.28, 2.72, 22.55], [1.62, 10.71, 22.23], [5.97, 10.71, 22.23], [5.31, 2.72, 22.55], [1.92, 6.75, 23.86], [5.68, 6.75, 23.86], [1.83, 1.15, 23.77], [5.76, 1.15, 23.77], [3.8, 8.21, 23.83], [0.0, 5.52, 23.86], [7.59, 2.02, 23.84], [3.8, 0.55, 23.95], [7.59, 8.89, 23.9], [3.8, 5.23, 23.87], [1.57, 0.16, 25.57], [6.02, 0.16, 25.57], [3.8, 9.52, 25.76], [0.0, 9.33, 25.88], [5.9, 8.09, 25.89], [1.69, 8.09, 25.89], [0.0, 4.15, 45.01], [5.7, 2.86, 45.19], [5.7, 5.43, 45.19], [5.69, 6.83, 43.31], [0.0, 5.49, 43.21], [0.0, 2.81, 43.21], [7.59, 4.15, 41.27], [5.69, 2.79, 41.3], [5.69, 5.5, 41.3], [5.69, 6.83, 39.36], [7.59, 5.48, 39.35], [7.59, 2.82, 39.36], [7.59, 4.15, 37.42], [5.69, 2.8, 37.42], [5.69, 5.5, 37.42], [5.69, 6.83, 35.48], [7.59, 5.48, 35.48], [7.59, 2.82, 35.48], [7.59, 4.15, 33.54], [5.69, 2.8, 33.54], [5.69, 5.5, 33.54], [5.69, 6.8, 31.62], [7.59, 5.47, 31.59], [7.59, 2.83, 31.57], [7.59, 4.14, 29.55], [5.69, 2.78, 29.61], [5.68, 5.47, 29.68], [5.7, 6.86, 27.85], [-0.0, 5.59, 27.74], [-0.0, 2.68, 27.69], [0.0, 9.51, 45.01], [5.7, 8.23, 45.19], [5.7, 0.07, 45.19], [5.69, 1.46, 43.31], [0.0, 0.12, 43.21], [0.0, 8.18, 43.21], [7.59, 9.52, 41.27], [5.69, 8.16, 41.3], [5.69, 0.13, 41.3], [5.69, 1.47, 39.36], [7.59, 0.11, 39.35], [7.59, 8.18, 39.36], [7.59, 9.52, 37.42], [5.69, 8.17, 37.42], [5.69, 0.13, 37.42], [5.69, 1.47, 35.48], [7.59, 0.11, 35.48], [7.59, 8.18, 35.48], [7.59, 9.52, 33.54], [5.69, 8.17, 33.54], [5.69, 0.13, 33.54], [5.69, 1.5, 31.6], [7.59, 0.14, 31.63], [7.59, 8.17, 31.64], [7.59, 9.52, 29.77], [5.7, 8.18, 29.74], [5.71, 0.14, 29.67], [5.74, 1.43, 27.72], [-0.0, 10.68, 27.71], [0.0, 8.26, 27.86], [3.8, 4.15, 45.01], [1.9, 2.86, 45.19], [1.9, 5.43, 45.19], [1.9, 6.83, 43.31], [3.8, 5.49, 43.21], [3.8, 2.81, 43.21], [3.8, 4.15, 41.27], [1.9, 2.79, 41.3], [1.9, 5.5, 41.3], [1.9, 6.83, 39.36], [3.8, 5.48, 39.35], [3.79, 2.82, 39.36], [3.8, 4.15, 37.42], [1.9, 2.8, 37.42], [1.9, 5.5, 37.42], [1.9, 6.83, 35.48], [3.8, 5.48, 35.48], [3.79, 2.82, 35.48], [3.8, 4.15, 33.54], [1.9, 2.8, 33.54], [1.9, 5.5, 33.54], [1.9, 6.8, 31.62], [3.8, 5.47, 31.59], [3.8, 2.83, 31.57], [3.8, 4.12, 29.5], [1.9, 2.78, 29.61], [1.91, 5.47, 29.68], [1.89, 6.86, 27.85], [3.8, 5.6, 27.68], [3.8, 2.68, 27.59], [3.8, 9.51, 45.01], [1.9, 8.23, 45.19], [1.9, 0.07, 45.19], [1.9, 1.46, 43.31], [3.8, 0.12, 43.21], [3.8, 8.18, 43.21], [3.8, 9.52, 41.27], [1.9, 8.16, 41.3], [1.9, 0.13, 41.3], [1.9, 1.47, 39.36], [3.8, 0.11, 39.35], [3.79, 8.18, 39.36], [3.8, 9.52, 37.42], [1.9, 8.17, 37.42], [1.9, 0.13, 37.42], [1.9, 1.47, 35.48], [3.8, 0.11, 35.48], [3.79, 8.18, 35.48], [3.8, 9.52, 33.54], [1.9, 8.17, 33.54], [1.9, 0.13, 33.54], [1.9, 1.5, 31.6], [3.8, 0.14, 31.62], [3.8, 8.18, 31.63], [3.8, 9.53, 29.76], [1.9, 8.18, 29.74], [1.88, 0.14, 29.66], [1.85, 1.43, 27.72], [3.8, 0.12, 27.78], [3.8, 8.23, 27.86]], "largest_force_eV_per_A": 0.032}, "notes_on_the_results": {"warnings": ["La₂Hf₂O₇'s bare levels, and so the dipole, are those of its partly filled plane, and may be far from a real surface's. So may the line-up, where the crystals hardly bond."]}, "run_times": ["structure search with the learned potential PET-MAD and D3 (230 atoms): 634 s on 16 vCPUs (AMD EPYC).", "r²SCAN+rVV10 potentials and edges of a bulk crystal in our DFT code, 2 runs (3 to 22 atoms): 9 s each on 16 vCPUs (AMD EPYC, Intel Xeon).", "HSE06 band edges of a bulk crystal in our DFT code (22 atoms): 20 s on 60 vCPUs (AMD EPYC).", "HSE06 band edges of a bulk crystal in our DFT code (3 atoms): 5 s on 16 vCPUs (Intel Xeon).", "r²SCAN+rVV10 relaxation of a slab in our DFT code, 3 runs (110 to 230 atoms): 68 to 815 s each on 16 vCPUs (AMD EPYC).", "r²SCAN+rVV10 single point of a slab in our DFT code, 3 runs (110 to 230 atoms): 51 to 343 s each on 16 vCPUs (AMD EPYC)."]}